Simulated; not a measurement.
{"material": "amorphous Si₈₄Ta₁₆ oxynitride with 40% N", "family": "silicate, aluminate and oxynitride glasses", "design": {"Al": 0, "Mg": 0, "Sr": 0, "La": 0, "Y": 0, "Sc": 0, "Ta": 16, "Ti": 0, "nitrogen": 40}, "nominal_atomic_percent": {"Si": 30.73, "Ta": 5.85, "O": 38.05, "N": 25.37}, "method": "One small cell of this glass, which a learned potential quenched from the melt. r²SCAN in the DFT code relaxed the atoms without spin, in a cell whose volume the potential had set, and HSE06 was run on the result. A gap lies between a cell's highest filled and lowest empty levels at Γ, so tail and defect states count. The formation energy is from the elements' crystals and O₂ and N₂ molecules, with no correction. The quench is many orders of magnitude faster than any real melt's, and the glass has no hydrogen or pores, so a deposited film may be denser or lighter. This composition may crystallise, unmix or lose nitrogen when it is really melted.", "check_against_measurements": "None of these values has been checked against measurements.", "atoms_in_the_cell": {"N": 21, "O": 31, "Si": 25, "Ta": 5}, "shows_crystalline_order": false, "formation_energy_ev_per_atom": -2.027, "r2scan_gap_ev": 2.535, "hse06_gap_ev": 3.466, "relaxation": {"converged": true, "steps": 12, "energy_change_ev": -0.272, "largest_force_left_ev_per_angstrom": 0.045}, "structure_from_the_learned_potential": {"cubic_cell_side_angstrom": 10.269, "positions_angstrom": {"N": [[6.213, 2.985, 3.695], [1.654, 5.103, 2.847], [8.069, 1.535, 2.092], [2.561, 9.769, 8.002], [8.605, 5.974, 9.583], [3.239, 7.335, 2.676], [0.745, 5.838, 8.117], [1.501, 2.36, 1.652], [4.281, 5.121, 4.117], [0.516, 4.117, 0.153], [4.241, 5.467, 1.192], [9.465, 8.083, 7.427], [9.641, 4.096, 2.844], [1.686, 1.797, 6.384], [6.822, 4.898, 5.589], [6.944, 5.536, 3.028], [9.122, 8.98, 0.368], [3.507, 1.978, 4.056], [9.627, 5.515, 5.351], [6.365, 0.708, 9.89], [6.399, 7.685, 4.901]], "O": [[7.668, 8.624, 3.107], [3.785, 8.099, 10.234], [4.204, 1.182, 6.535], [7.783, 9.951, 8.016], [5.185, 9.39, 7.579], [1.471, 9.317, 0.155], [6.613, 8.321, 9.476], [5.749, 7.682, 1.875], [2.466, 10.183, 2.831], [7.104, 6.629, 7.55], [0.516, 6.837, 0.396], [10.142, 0.389, 7.336], [8.267, 9.803, 5.48], [0.913, 8.196, 5.193], [8.2, 4.221, 7.63], [3.376, 9.183, 5.362], [5.072, 1.182, 2.0], [0.68, 1.385, 4.014], [4.604, 2.919, 0.059], [4.708, 6.22, 6.532], [3.638, 3.764, 6.308], [2.219, 6.06, 5.692], [5.946, 5.006, 9.199], [5.997, 0.266, 4.271], [3.743, 0.435, 10.185], [1.539, 1.757, 9.057], [1.176, 3.724, 4.92], [0.631, 8.41, 2.538], [9.154, 2.85, 5.647], [9.556, 1.67, 10.095], [6.78, 3.845, 0.921]], "Si": [[4.304, 7.254, 1.278], [5.199, 1.571, 3.571], [4.957, 1.353, 0.407], [6.731, 7.218, 3.135], [7.41, 5.301, 8.556], [5.956, 4.632, 4.103], [2.911, 9.414, 9.703], [8.988, 9.621, 6.912], [7.053, 9.284, 4.504], [3.814, 9.871, 6.782], [6.267, 6.469, 6.122], [3.248, 2.265, 5.778], [3.308, 5.584, 2.762], [2.069, 1.473, 3.081], [1.41, 0.804, 7.735], [0.814, 3.984, 1.844], [0.095, 5.599, 9.637], [5.324, 4.368, 0.322], [0.759, 2.39, 0.033], [0.355, 4.839, 4.066], [0.397, 8.373, 0.95], [0.443, 2.336, 5.33], [3.639, 5.289, 5.719], [6.289, 9.728, 8.71], [8.442, 4.348, 6.0]], "Ta": [[2.175, 8.582, 3.793], [7.764, 3.407, 2.452], [8.227, 0.574, 0.535], [0.494, 6.716, 6.5], [8.427, 7.873, 9.14]]}}, "structure_relaxed_by_dft": {"cubic_cell_side_angstrom": 10.269, "positions_angstrom": {"N": [[6.228, 2.977, 3.641], [1.643, 5.115, 2.82], [8.101, 1.574, 2.079], [2.579, 9.758, 7.995], [8.52, 5.925, 9.585], [3.277, 7.315, 2.728], [0.63, 5.714, 8.052], [1.496, 2.377, 1.643], [4.286, 5.074, 4.117], [0.513, 4.142, 0.155], [4.272, 5.475, 1.221], [9.514, 8.058, 7.524], [9.622, 4.109, 2.823], [1.699, 1.786, 6.366], [6.797, 4.875, 5.578], [6.957, 5.515, 2.994], [9.141, 9.125, 0.453], [3.514, 1.954, 4.069], [9.62, 5.525, 5.357], [6.356, 0.713, 9.919], [6.377, 7.658, 4.879]], "O": [[7.705, 8.6, 3.129], [3.806, 8.108, 10.259], [4.23, 1.185, 6.552], [7.858, 9.949, 8.123], [5.22, 9.402, 7.625], [1.498, 9.338, 0.18], [6.703, 8.308, 9.514], [5.767, 7.698, 1.891], [2.409, 10.186, 2.853], [7.066, 6.631, 7.515], [0.292, 6.997, 0.142], [10.157, 0.387, 7.319], [8.232, 9.734, 5.558], [0.923, 8.24, 5.17], [8.166, 4.228, 7.634], [3.444, 9.168, 5.376], [5.048, 1.162, 2.009], [0.657, 1.438, 4.002], [4.575, 2.925, 0.091], [4.678, 6.207, 6.538], [3.63, 3.751, 6.324], [2.237, 6.076, 5.667], [5.865, 5.003, 9.161], [6.02, 0.248, 4.264], [3.726, 0.446, 10.193], [1.572, 1.764, 9.037], [1.183, 3.743, 4.906], [0.682, 8.267, 2.513], [9.152, 2.857, 5.656], [9.572, 1.73, 10.024], [6.805, 3.841, 0.83]], "Si": [[4.315, 7.27, 1.318], [5.21, 1.544, 3.571], [4.944, 1.362, 0.416], [6.747, 7.203, 3.146], [7.326, 5.321, 8.515], [5.969, 4.624, 4.078], [2.925, 9.411, 9.703], [9.005, 9.582, 6.972], [7.062, 9.247, 4.515], [3.857, 9.866, 6.785], [6.234, 6.455, 6.106], [3.263, 2.257, 5.79], [3.322, 5.572, 2.772], [2.048, 1.486, 3.088], [1.426, 0.797, 7.72], [0.793, 3.991, 1.844], [10.262, 5.556, 9.588], [5.314, 4.367, 0.308], [0.789, 2.41, 0.007], [0.337, 4.844, 4.051], [0.385, 8.438, 0.961], [0.448, 2.367, 5.331], [3.637, 5.262, 5.72], [6.341, 9.713, 8.747], [8.426, 4.344, 6.013]], "Ta": [[2.187, 8.579, 3.83], [7.741, 3.446, 2.407], [8.236, 0.66, 0.501], [0.519, 6.675, 6.498], [8.541, 7.866, 9.26]]}}, "run_times": ["a learned potential's quench at 7 K/ps in LAMMPS, 4 melts to a run, 4 runs (399 to 402 atoms): 4,352 to 4,976 s each on 4 vCPUs (AMD EPYC).", "a learned potential's quench of 6 small cells in LAMMPS (82 atoms): 302 s on 4 vCPUs (AMD EPYC).", "r²SCAN relaxation, 6 runs (79 to 82 atoms): 30 to 70 s each on 16 vCPUs (AMD EPYC).", "r²SCAN single point, 6 runs (79 to 82 atoms): 8 to 11 s each on 16 vCPUs (AMD EPYC).", "HSE06 single point, 6 runs (79 to 82 atoms): 18 to 29 s each on 16 vCPUs (AMD EPYC)."]}